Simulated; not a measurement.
{"subject": "Diffusion of S in place of Ni, with one Ni vacancy, along the (011) twin boundary of NiSi (MnP type)", "series": ["Vacancies, alone or with a guest, diffusing along the (011) twin boundary of NiSi (MnP type), in which the moving element changes", "Diffusion of S in place of Ni, with one Ni vacancy, along grain boundaries of NiSi (MnP type), in which the boundary changes"], "method": "Plane-wave PAW r²SCAN, at a cutoff of 480 eV, with no spin–orbit coupling, zero-point energy, tunnelling or entropy. The periodic cell has 160 sites and one defect, 8.3 Å from its images. Its size is fixed, as are the atoms at its second boundary, 14.4 Å away. The perfect crystal's cell has 96 sites, and meshes that are about as dense. A learned potential proposed the defect's forms and the hops between them, some of several atoms at once, within about 4.5 Å of the boundary. An optimiser of ours then relaxed on r²SCAN's forces the forms that might be lowest, and the forms and saddles of the lowest routes, aiming at 0.03 eV/Å, on 6 k-points and with a Gaussian smearing of 0.25 eV. Those runs had no spin. It passed by those of the host's hops that the potential, corrected by the case's DFT results, put about 0.3 eV or more under their route's top. Hops in which atoms pass from site to site in a ring round the cell, or that take an antisite about half its width from the rest of the defect, were left out. Each relaxed hop was traced from end to end, in steps that move no atom by more than about 1 Å, so a short one may have no points but its ends and its top. No frequencies were calculated. Each energy is a single point on 31 k-points, with a search for lower electronic states, extrapolated from a smearing of 0.15 eV. There the program solves a few k-points and interpolates to the rest, and the search's trials take a coarser mesh. The other methods are such single points on r²SCAN's deciding structures, on 31 k-points, scaled to their own volume of NiSi: PBEsol (360 eV, lengths × 0.9978) and RPBE (360 eV, lengths × 1.0162). Lengths, charges and moments are r²SCAN's. A route is a chain of hops that carries S on without end, at least partly along the named direction, and its migration barrier is its highest point over that defect's lowest form. A guest and its vacancy or extra atom travel together, within about half the cell's width, so routes on which they part are left out. Of the host's atoms only Ni was sent from site to site, so forms and routes with antisites weren't sought, though any that turned up count. They could raise or lower the barrier. Each migration barrier counts from the lowest state in its own cell, so where the boundary binds the mover it can have a higher one than the crystal and still carry more.", "known_errors": "In random cases without a gap, a second search, twice as hard and on another potential, changed the easiest direction's value by 0.03 eV on average (2% of the mean value), and by over 0.1 eV in 4 of 32, and the other direction's by 0.02 eV on average (1% of the mean value), and by over 0.1 eV in 3 of 32. In tests, mostly of metals' grain boundaries, a new search in a cell of about twice the area changed the easiest direction's value by 0.15 eV on average (8% of the mean value), and by over 0.1 eV in 7 of 12, and the other direction's by 0.13 eV on average (6% of the mean value), and by over 0.1 eV in 3 of 11. One ordered boundary or interface at 0 K isn't a real one, which is more disordered and has many routes. ", "lab_check": "Too few measurements could be compared to pass or fail our migration barriers in conducting compounds. The mean error of r²SCAN was 1.56 eV for 3 loosely measured activation energies of guests in films of TiN (205% of their size, with all of ours too high). Such measurements disagree widely, and a film may have open gaps between its grains.", "clean_boundary": {"method": "r²SCAN", "crystal": "MnP type", "disorientation_deg": 62.13, "energy_J_m2": 0.279, "excess_volume_A": 0.04, "work_of_separation_J_m2": 3.16, "roomiest_hole_radius_A": 1.95, "roomiest_hole_radius_in_the_bulk_A": 1.93, "repeat_in_coincidence_cells": 1, "found_by": "A search of 854 trials on interatomic potentials, ranked by the learned PET-MAD, varied the grains' slide, the boundary's number of atoms and its repeat, at the crystal's composition. r²SCAN relaxed the lowest candidates, and this is the lowest of those that ended soundly, or the simplest that ties with it."}, "doubts": ["Some of these results are doubtful; see the notes after them."], "in_the_perfect_crystal": [{"defect": "S in place of Ni, with one Ni vacancy", "searched": {"PET-MAD": {"starts": 44, "forms": 37, "paths": 223}, "r²SCAN": {"forms": 5, "paths": 4, "further_tops_looked_at": 1}}, "forms": [{"form": "A", "S": {"neighbours_A": {"Si": [2.15, 2.15, 2.18]}, "next_atom_beyond_those_A": 2.84, "Voronoi_volume_A3": 15.7, "from_the_nearest_Ni_site_A": 1.06, "Bader_charge_e": -1.65}, "emptiest_Ni_site_before_it_was_emptied": {"neighbours_A": {"Si": [2.26, 2.31, 2.31, 2.36, 2.39, 2.39], "Ni": [2.64, 2.64, 2.69, 2.69]}, "next_atom_beyond_those_A": 3.34, "Voronoi_volume_A3": 11.5}, "nearest_atom_to_that_site_now_A": 1.59, "S_to_that_A": 1.59, "over_the_lowest_form_eV": {"r²SCAN": 0.0}}, {"form": "B", "S": {"neighbours_A": {"Si": [2.1, 2.18, 2.33], "Ni": [2.2]}, "next_atom_beyond_those_A": 2.75, "Voronoi_volume_A3": 14.4, "from_the_nearest_Ni_site_A": 1.49, "Bader_charge_e": -1.51}, "emptiest_Ni_site_before_it_was_emptied": {"neighbours_A": {"Si": [2.26, 2.31, 2.31, 2.36, 2.39, 2.39], "Ni": [2.64, 2.64, 2.69, 2.69]}, "next_atom_beyond_those_A": 3.34, "Voronoi_volume_A3": 11.5}, "nearest_atom_to_that_site_now_A": 1.55, "S_to_that_A": 1.55, "over_the_lowest_form_eV": {"r²SCAN": 0.5}}, {"form": "C", "S": {"neighbours_A": {"Si": [2.12, 2.13, 2.35], "Ni": [2.16]}, "next_atom_beyond_those_A": 2.88, "Voronoi_volume_A3": 14.1, "from_the_nearest_Ni_site_A": 1.26, "Bader_charge_e": -1.52}, "emptiest_Ni_site_before_it_was_emptied": {"neighbours_A": {"Si": [2.26, 2.31, 2.31, 2.36, 2.39, 2.39], "Ni": [2.64, 2.64, 2.69, 2.69]}, "next_atom_beyond_those_A": 3.34, "Voronoi_volume_A3": 11.5}, "nearest_atom_to_that_site_now_A": 2.0, "S_to_that_A": 2.12, "over_the_lowest_form_eV": {"r²SCAN": 0.91}}, {"form": "D", "S": {"neighbours_A": {"Si": [2.14, 2.18, 2.33, 2.57], "Ni": [2.22]}, "next_atom_beyond_those_A": 3.17, "Voronoi_volume_A3": 14.5, "from_the_nearest_Ni_site_A": 1.58, "Bader_charge_e": -1.5}, "emptiest_Ni_site_before_it_was_emptied": {"neighbours_A": {"Si": [2.26, 2.31, 2.31, 2.36, 2.39, 2.39], "Ni": [2.64, 2.64, 2.69, 2.69]}, "next_atom_beyond_those_A": 3.34, "Voronoi_volume_A3": 11.5}, "nearest_atom_to_that_site_now_A": 1.76, "S_to_that_A": 1.88, "host_atoms_well_off_their_sites": 1, "over_the_lowest_form_eV": {"r²SCAN": 1.78}}], "main_hops": [{"hop": 1, "between_forms": ["B", "B"], "atoms_that_move_A": [["S", 1.42]], "S_at_the_top": {"neighbours_A": {"Si": [2.17, 2.18]}, "next_atom_beyond_those_A": 2.51, "Voronoi_volume_A3": 14.4, "Bader_charge_e": -1.33}, "top_over_its_two_ends_eV": {"r²SCAN": [0.66, 0.66]}, "top_over_the_lowest_form_eV": {"r²SCAN": 1.15}}, {"hop": 2, "between_forms": ["C", "D"], "atoms_that_move_A": [["Ni", 2.02]], "Ni_at_the_top": {"neighbours_A": {"S": [2.12], "Si": [2.13, 2.25, 2.27, 2.62], "Ni": [2.42, 2.59]}, "next_atom_beyond_those_A": 3.07, "Voronoi_volume_A3": 12.5, "Bader_charge_e": -0.4}, "top_over_its_two_ends_eV": {"r²SCAN": [1.23, 0.37]}, "top_over_the_lowest_form_eV": {"r²SCAN": 2.14}}], "lowest_route_in_any_direction": {"hops_in_a_repeat": 12, "repeat_A": 3.34, "highest_hop": 2, "migration_barrier_eV": {"r²SCAN": 2.14, "PBEsol": 1.97, "RPBE": 1.83}}}], "at_the_boundary": [{"defect": "S in place of Ni, with one Ni vacancy", "searched": {"PET-MAD": {"starts": 83, "forms": 160, "paths": 610}, "r²SCAN": {"forms": 22, "paths": 15, "further_tops_looked_at": 23}}, "forms": [{"form": "A", "S": {"height_A": 2.88, "neighbours_A": {"Si": [2.13, 2.15, 2.15]}, "next_atom_beyond_those_A": 3.11, "Voronoi_volume_A3": 15.8, "from_the_nearest_Ni_site_A": 1.08, "Bader_charge_e": -1.67}, "emptiest_Ni_site_before_it_was_emptied": {"height_A": 3.07, "neighbours_A": {"Si": [2.26, 2.29, 2.33, 2.34, 2.38, 2.38], "Ni": [2.62, 2.66, 2.7, 2.73]}, "next_atom_beyond_those_A": 3.32, "Voronoi_volume_A3": 11.5}, "nearest_atom_to_that_site_now_A": 1.59, "S_to_that_A": 1.59, "over_the_lowest_form_eV": {"r²SCAN": 0.0}}, {"form": "B", "S": {"height_A": 2.84, "neighbours_A": {"Si": [2.14, 2.14, 2.15]}, "next_atom_beyond_those_A": 3.16, "Voronoi_volume_A3": 15.8, "from_the_nearest_Ni_site_A": 1.18, "Bader_charge_e": -1.67}, "emptiest_Ni_site_before_it_was_emptied": {"height_A": 2.69, "neighbours_A": {"Si": [2.22, 2.3, 2.33, 2.36, 2.38, 2.38], "Ni": [2.62, 2.66, 2.73]}, "next_atom_beyond_those_A": 2.91, "Voronoi_volume_A3": 11.6}, "nearest_atom_to_that_site_now_A": 1.45, "S_to_that_A": 1.45, "over_the_lowest_form_eV": {"r²SCAN": 0.04}}, {"form": "C", "S": {"height_A": 0.03, "neighbours_A": {"Si": [2.16, 2.2, 2.21]}, "next_atom_beyond_those_A": 2.7, "Voronoi_volume_A3": 15.6, "from_the_nearest_Ni_site_A": 1.07, "Bader_charge_e": -1.58}, "emptiest_Ni_site_before_it_was_emptied": {"height_A": 0.0, "neighbours_A": {"Si": [2.24, 2.24, 2.31, 2.31, 2.36, 2.36], "Ni": [2.6, 2.64, 2.64]}, "next_atom_beyond_those_A": 3.07, "Voronoi_volume_A3": 11.2}, "nearest_atom_to_that_site_now_A": 1.6, "S_to_that_A": 1.6, "over_the_lowest_form_eV": {"r²SCAN": 0.45}}, {"form": "D", "S": {"height_A": 2.89, "neighbours_A": {"Si": [2.17, 2.2, 2.29], "Ni": [2.2]}, "next_atom_beyond_those_A": 2.77, "Voronoi_volume_A3": 13.8, "from_the_nearest_Ni_site_A": 0.61, "Bader_charge_e": -1.48}, "emptiest_Ni_site_before_it_was_emptied": {"height_A": 2.69, "neighbours_A": {"Si": [2.22, 2.3, 2.33, 2.36, 2.38, 2.38], "Ni": [2.62, 2.66, 2.73]}, "next_atom_beyond_those_A": 2.91, "Voronoi_volume_A3": 11.6}, "nearest_atom_to_that_site_now_A": 1.85, "S_to_that_A": 3.67, "over_the_lowest_form_eV": {"r²SCAN": 0.66}}, {"form": "E", "S": {"height_A": 0.15, "neighbours_A": {"Ni": [2.21], "Si": [2.26, 2.28, 2.37, 2.51, 2.52]}, "next_atom_beyond_those_A": 2.91, "Voronoi_volume_A3": 13.2, "from_the_nearest_Ni_site_A": 0.73, "Bader_charge_e": -1.41}, "emptiest_Ni_site_before_it_was_emptied": {"height_A": 2.69, "neighbours_A": {"Si": [2.22, 2.3, 2.33, 2.36, 2.38, 2.38], "Ni": [2.62, 2.66, 2.73]}, "next_atom_beyond_those_A": 2.91, "Voronoi_volume_A3": 11.6}, "nearest_atom_to_that_site_now_A": 1.97, "S_to_that_A": 3.55, "over_the_lowest_form_eV": {"r²SCAN": 1.4}}, {"form": "F", "S": {"height_A": 3.2, "neighbours_A": {"Ni": [2.13], "Si": [2.16, 2.17, 2.3]}, "next_atom_beyond_those_A": 2.66, "Voronoi_volume_A3": 13.9, "from_the_nearest_Ni_site_A": 0.92, "Bader_charge_e": -1.44}, "emptiest_Ni_site_before_it_was_emptied": {"height_A": 2.69, "neighbours_A": {"Si": [2.22, 2.3, 2.33, 2.36, 2.38, 2.38], "Ni": [2.62, 2.66, 2.73]}, "next_atom_beyond_those_A": 2.91, "Voronoi_volume_A3": 11.6}, "nearest_atom_to_that_site_now_A": 1.89, "S_to_that_A": 3.51, "host_atoms_well_off_their_sites": 1, "over_the_lowest_form_eV": {"r²SCAN": 1.99}}], "main_hops": [{"hop": 1, "between_forms": ["D", "F"], "atoms_that_move_A": [["S", 2.93], ["Si", 1.1], ["Si", 0.87]], "S_at_the_top": {"height_A": 2.89, "neighbours_A": {"Si": [2.07, 2.33], "Ni": [2.1, 2.33]}, "next_atom_beyond_those_A": 2.63, "Voronoi_volume_A3": 14.6, "Bader_charge_e": -1.22}, "top_over_its_two_ends_eV": {"r²SCAN": [1.76, 0.43]}, "top_over_the_lowest_form_eV": {"r²SCAN": 2.42}}, {"hop": 2, "between_forms": ["F", "one that isn't listed"], "atoms_that_move_A": [["S", 2.83], ["Si", 0.97]], "S_at_the_top": {"height_A": 2.9, "neighbours_A": {"Si": [2.07, 2.33], "Ni": [2.1, 2.34]}, "next_atom_beyond_those_A": 2.62, "Voronoi_volume_A3": 14.6, "Bader_charge_e": -1.22}, "top_over_the_lowest_form_eV": {"r²SCAN": 2.42}}, {"hop": 3, "between_forms": ["C", "E"], "atoms_that_move_A": [["Ni", 3.25], ["S", 1.19]], "S_at_the_top": {"height_A": 0.07, "neighbours_A": {"Si": [2.2, 2.2, 2.23], "Ni": [2.32]}, "next_atom_beyond_those_A": 2.94, "Voronoi_volume_A3": 15.1, "Bader_charge_e": -1.49}, "top_over_its_two_ends_eV": {"r²SCAN": [1.98, 1.04]}, "top_over_the_lowest_form_eV": {"r²SCAN": 2.44}}], "lowest_route_along_[100]": {"hops_in_a_repeat": 56, "repeat_A": {"[100]": 5.11, "[01-1]": 6.5}, "highest_hop": 3, "migration_barrier_eV": {"r²SCAN": 2.44, "PBEsol": 2.29, "RPBE": 2.18}}, "lowest_route_along_[01-1]": {"hops_in_a_repeat": 14, "repeat_A": {"[100]": 0.0, "[01-1]": 6.5}, "highest_hop": 1, "migration_barrier_eV": {"r²SCAN": 2.42, "PBEsol": 2.29, "RPBE": 2.18}}}], "result": {"in the perfect crystal": {"migration_barrier_eV": {"r²SCAN": 2.14, "PBEsol": 1.97, "RPBE": 1.83}}, "along [100]": {"migration_barrier_eV": {"r²SCAN": 2.44, "PBEsol": 2.29, "RPBE": 2.18}}, "along [01-1]": {"migration_barrier_eV": {"r²SCAN": 2.42, "PBEsol": 2.29, "RPBE": 2.18}}, "segregation_energy_eV_negative_if_bound": {"r²SCAN": -0.75, "PBEsol": -0.7, "RPBE": -0.66}, "easiest_top_over_the_lowest_state_in_the_perfect_crystal_eV": {"r²SCAN": 1.67, "PBEsol": 1.59, "RPBE": 1.51}, "easiest_direction_less_the_perfect_crystal_eV": {"r²SCAN": 0.28, "PBEsol": 0.32, "RPBE": 0.34}, "agreement": "The methods agree on the sign. In r²SCAN, PBEsol and RPBE the migration barrier is higher along the boundary. They span 0.06 eV, or 18% of the largest.", "with_the_segregation_energy_counted": {"about": "That difference plus the segregation energy is the change in the activation energy of the flux that this defect carries, while it's dilute and in equilibrium with the perfect crystal. A strongly bound one soon fills its sites, and then gains less. Another defect may carry more.", "easiest_direction_less_the_perfect_crystal_eV": {"r²SCAN": -0.47, "PBEsol": -0.38, "RPBE": -0.32}, "agreement": "The methods agree on the sign. In r²SCAN, PBEsol and RPBE that flux has a lower activation energy along the boundary. They span 0.15 eV, or 32% of the largest."}, "log10_rates": {"about": "The common logarithm of (kT/h) exp(−E/kT), per second, with that migration barrier as E. The prefactor is assumed, and entropies and correlation are left out, so it may be off by a few powers of ten. It's for a defect that is already there.", "at_100_C": {"easiest direction": {"r²SCAN": -19.8, "PBEsol": -18.0, "RPBE": -16.6, "spread": 3.2}, "perfect crystal": {"r²SCAN": -16.0, "PBEsol": -13.7, "RPBE": -11.8, "spread": 4.2}}, "at_400_C": {"easiest direction": {"r²SCAN": -5.0, "PBEsol": -4.0, "RPBE": -3.2, "spread": 1.8}, "perfect crystal": {"r²SCAN": -2.9, "PBEsol": -1.6, "RPBE": -0.6, "spread": 2.3}}}}, "structures": {"of": "S in place of Ni, with one Ni vacancy, at the boundary, relaxed in r²SCAN", "cell_A": [[5.111, 6.4961, 0.0], [-5.111, 6.4961, 0.0], [0.0, 0.0, 28.746]], "boundary_at_z_A": 14.37, "symbols": "Si Si Si Si Si Si Si Si Si Si Si Si Si Si Si Si Ni Ni Ni Ni Ni Ni Ni Ni Si Si Si Si Si Si Si Si Si Si Si Si Si Si Si Si Si Si Si Si Si Si Si Si Si Si Si Si Si Si Si Si Si Si Si Si Si Si Si Si Si Si Si Si Si Si Si Si Si Si Si Si Si Si Si Si Si Si Si Si Si Si Si Si Ni Ni Ni Ni Ni Ni Ni Ni Ni Ni Ni Ni Ni Ni Ni Ni Ni Ni Ni Ni Ni Ni Ni Ni Ni Ni Ni Ni Ni Ni Ni Ni Ni Ni Ni Ni Ni Ni Ni Ni Ni Ni Ni Ni Ni Ni Ni Ni Ni Ni Ni Ni Ni Ni Ni Ni Ni Ni Ni Ni Ni Ni Ni Ni Ni Ni Ni Ni Ni Ni S", "lowest_form_A": [[4.71, 0.76, 0.95], [0.4, 4.01, 0.95], [2.26, 5.54, 1.96], [2.85, 2.29, 1.96], [4.82, 2.29, 26.79], [0.29, 5.54, 26.79], [2.96, 0.76, 27.8], [2.15, 4.01, 27.8], [4.71, 7.26, 0.95], [0.4, 10.51, 0.95], [2.26, 12.04, 1.96], [2.85, 8.79, 1.96], [4.82, 8.79, 26.79], [0.29, 12.04, 26.79], [2.96, 7.26, 27.8], [2.15, 10.51, 27.8], [1.28, 5.98, 0.0], [3.83, 2.73, 0.0], [3.83, 5.33, 0.0], [1.28, 2.09, 0.0], [1.28, 12.48, 0.0], [3.83, 9.23, 0.0], [3.83, 11.83, 0.0], [1.28, 8.58, 0.0], [0.35, 5.6, 3.86], [4.77, 2.36, 3.83], [2.92, 4.03, 4.78], [2.18, 0.76, 4.79], [4.75, 4.07, 6.69], [0.32, 0.84, 6.7], [3.0, 5.7, 7.7], [2.2, 2.4, 7.68], [4.71, 5.71, 9.63], [0.48, 2.49, 9.61], [2.59, 4.4, 10.61], [2.31, 0.93, 10.67], [-0.27, 3.97, 12.63], [4.97, 1.12, 12.58], [2.26, 5.76, 13.44], [2.95, 2.52, 13.42], [0.37, 5.77, 15.33], [4.75, 2.48, 15.43], [2.88, 0.93, 16.42], [2.18, 4.15, 16.34], [4.75, 0.85, 18.24], [0.34, 4.1, 18.23], [2.17, 2.47, 19.21], [2.9, 5.71, 19.2], [0.35, 2.41, 21.1], [4.74, 5.66, 21.09], [2.18, 0.79, 22.06], [2.91, 4.04, 22.06], [0.36, 0.73, 23.96], [4.74, 3.97, 23.96], [2.9, 2.34, 24.91], [2.2, 5.59, 24.91], [0.35, 12.1, 3.84], [4.77, 8.85, 3.84], [2.93, 10.53, 4.78], [2.2, 7.28, 4.78], [4.79, 10.58, 6.67], [0.32, 7.36, 6.64], [2.92, 12.2, 7.68], [2.2, 8.93, 7.65], [4.84, 12.18, 9.34], [0.4, 8.96, 9.61], [2.45, 10.51, 10.42], [2.34, 7.44, 10.53], [-0.4, 10.71, 12.5], [5.45, 7.42, 12.52], [2.19, 12.31, 13.48], [2.92, 9.07, 13.42], [0.36, 12.25, 15.36], [4.74, 9.01, 15.38], [2.87, 7.38, 16.29], [2.18, 10.64, 16.33], [4.72, 7.34, 18.24], [0.36, 10.59, 18.25], [2.19, 8.96, 19.2], [2.9, 12.21, 19.18], [0.35, 8.91, 21.1], [4.74, 12.16, 21.1], [2.19, 7.28, 22.06], [2.91, 10.53, 22.06], [0.36, 7.22, 23.96], [4.74, 10.47, 23.96], [2.9, 8.84, 24.92], [2.2, 12.08, 24.91], [1.22, 0.97, 2.68], [3.9, 4.22, 2.67], [3.8, 0.42, 3.07], [1.32, 3.67, 3.07], [3.88, 5.96, 5.58], [1.25, 2.72, 5.58], [3.77, 2.14, 5.91], [1.35, 5.41, 5.95], [1.32, 4.36, 8.48], [3.83, 1.12, 8.67], [1.28, 0.48, 8.7], [3.81, 3.75, 8.75], [3.82, 2.51, 11.2], [3.74, 6.15, 11.72], [1.37, 2.77, 11.76], [3.81, 0.61, 14.42], [1.3, 1.22, 14.6], [3.81, 4.41, 14.64], [3.86, 5.45, 17.12], [1.2, 2.21, 17.14], [1.31, 6.03, 17.45], [3.78, 2.81, 17.5], [1.23, 0.52, 19.98], [3.86, 3.77, 19.98], [1.3, 4.36, 20.32], [3.79, 1.11, 20.32], [3.87, 2.09, 22.83], [1.23, 5.34, 22.83], [3.79, 5.92, 23.17], [1.31, 2.67, 23.17], [3.87, 0.41, 25.68], [1.24, 3.66, 25.68], [1.34, 0.96, 26.06], [3.77, 4.21, 26.06], [1.22, 7.46, 2.68], [3.9, 10.71, 2.68], [3.8, 6.92, 3.06], [1.32, 10.17, 3.06], [3.87, 12.46, 5.58], [1.24, 9.24, 5.56], [3.79, 8.65, 5.92], [1.32, 11.89, 5.94], [1.24, 10.84, 8.45], [3.88, 7.66, 8.6], [1.33, 7.03, 8.6], [3.87, 10.23, 8.73], [1.21, 12.07, 11.41], [6.4, 10.36, 14.24], [3.9, 8.89, 11.26], [1.24, 9.2, 11.81], [3.87, 7.12, 14.25], [1.2, 10.34, 14.25], [1.28, 7.69, 14.42], [3.77, 10.95, 14.59], [3.86, 11.95, 17.1], [1.24, 8.7, 17.11], [1.29, 12.53, 17.46], [3.78, 9.28, 17.44], [1.23, 7.02, 19.98], [3.86, 10.27, 19.97], [1.31, 10.85, 20.33], [3.78, 7.6, 20.32], [3.86, 8.58, 22.84], [1.23, 11.83, 22.83], [3.79, 12.42, 23.17], [1.31, 9.17, 23.17], [3.87, 6.91, 25.68], [1.24, 10.15, 25.68], [1.34, 7.46, 26.06], [3.77, 10.71, 26.06], [-0.3, 5.77, 11.49]], "top_of_the_easiest_route_A": [[4.71, 0.76, 0.95], [0.4, 4.01, 0.95], [2.26, 5.54, 1.96], [2.85, 2.29, 1.96], [4.82, 2.29, 26.79], [0.29, 5.54, 26.79], [2.96, 0.76, 27.8], [2.15, 4.01, 27.8], [4.71, 7.26, 0.95], [0.4, 10.51, 0.95], [2.26, 12.04, 1.96], [2.85, 8.79, 1.96], [4.82, 8.79, 26.79], [0.29, 12.04, 26.79], [2.96, 7.26, 27.8], [2.15, 10.51, 27.8], [1.28, 5.98, 0.0], [3.83, 2.73, 0.0], [3.83, 5.33, 0.0], [1.28, 2.09, 0.0], [1.28, 12.48, 0.0], [3.83, 9.23, 0.0], [3.83, 11.83, 0.0], [1.28, 8.58, 0.0], [0.34, 5.59, 3.82], [4.78, 2.34, 3.82], [2.93, 3.95, 4.77], [2.18, 0.7, 4.78], [4.72, 4.01, 6.67], [0.36, 0.76, 6.67], [2.92, 5.65, 7.62], [2.21, 2.4, 7.62], [4.73, 5.66, 9.56], [0.43, 2.5, 9.58], [2.22, 4.07, 10.53], [2.96, 0.83, 10.43], [0.41, 4.35, 12.25], [4.8, 0.93, 12.42], [2.23, 5.88, 13.39], [3.0, 2.58, 13.41], [0.39, 5.79, 15.32], [4.69, 2.57, 15.37], [2.93, 0.99, 16.45], [2.23, 4.21, 16.34], [4.77, 0.93, 18.26], [0.36, 4.18, 18.28], [2.2, 2.53, 19.24], [2.9, 5.77, 19.2], [0.35, 2.46, 21.11], [4.74, 5.72, 21.11], [2.18, 0.82, 22.07], [2.92, 4.07, 22.08], [0.37, 0.76, 23.98], [4.74, 4.0, 23.98], [2.9, 2.35, 24.92], [2.21, 5.6, 24.92], [0.35, 12.08, 3.82], [4.77, 8.83, 3.82], [2.93, 10.45, 4.78], [2.19, 7.21, 4.77], [4.76, 10.5, 6.68], [0.38, 7.26, 6.65], [2.92, 12.1, 7.64], [2.22, 8.86, 7.66], [4.74, 12.21, 9.54], [0.34, 8.92, 9.55], [2.16, 10.55, 10.43], [2.89, 7.4, 10.45], [0.08, 10.77, 12.36], [5.16, 8.72, 13.25], [2.1, 12.31, 13.43], [2.81, 9.08, 13.44], [0.35, 12.26, 15.36], [4.71, 9.11, 15.57], [2.83, 7.49, 16.36], [2.24, 10.73, 16.36], [4.73, 7.41, 18.26], [0.34, 10.7, 18.25], [2.15, 9.03, 19.22], [2.91, 12.27, 19.2], [0.36, 8.96, 21.12], [4.74, 12.2, 21.12], [2.18, 7.31, 22.08], [2.91, 10.57, 22.08], [0.37, 7.25, 23.98], [4.74, 10.5, 23.97], [2.9, 8.84, 24.92], [2.2, 12.09, 24.92], [1.22, 0.96, 2.68], [3.9, 4.21, 2.68], [3.8, 0.41, 3.07], [1.32, 3.66, 3.06], [3.87, 5.9, 5.54], [1.24, 2.65, 5.56], [3.8, 2.06, 5.88], [1.32, 5.31, 5.88], [1.25, 4.36, 8.4], [3.88, 1.07, 8.33], [1.33, 0.5, 8.72], [3.78, 3.76, 8.77], [1.3, 6.12, 11.26], [3.86, 2.73, 11.28], [-1.33, 2.93, 11.33], [3.81, 0.6, 14.39], [1.27, 3.83, 14.3], [1.35, 1.21, 14.73], [3.81, 4.51, 14.41], [3.86, 5.55, 17.1], [1.24, 2.29, 17.18], [1.3, 6.1, 17.45], [3.79, 2.88, 17.5], [1.24, 0.58, 19.99], [3.87, 3.83, 20.0], [1.32, 4.41, 20.35], [3.79, 1.16, 20.35], [3.87, 2.12, 22.85], [1.23, 5.37, 22.85], [3.79, 5.96, 23.18], [1.31, 2.7, 23.18], [3.87, 0.42, 25.68], [1.24, 3.67, 25.68], [1.34, 0.97, 26.08], [3.77, 4.22, 26.08], [1.22, 7.46, 2.67], [3.89, 10.7, 2.68], [3.8, 6.91, 3.06], [1.32, 10.15, 3.06], [3.87, 12.4, 5.57], [1.25, 9.16, 5.59], [3.8, 8.56, 5.88], [1.31, 11.81, 5.89], [1.23, 10.8, 8.36], [3.91, 7.58, 8.41], [1.32, 6.98, 8.73], [3.82, 10.23, 8.77], [1.28, 12.39, 11.2], [3.75, 12.05, 11.68], [1.31, 8.76, 11.68], [3.86, 7.15, 14.42], [1.21, 10.35, 14.37], [1.25, 7.73, 14.44], [3.77, 10.99, 14.5], [3.9, 12.03, 17.13], [1.2, 8.82, 17.11], [1.31, 12.62, 17.46], [3.76, 9.37, 17.57], [1.23, 7.07, 20.0], [3.86, 10.32, 20.01], [1.31, 10.91, 20.34], [3.78, 7.66, 20.34], [3.87, 8.62, 22.84], [1.23, 11.86, 22.84], [3.79, 12.45, 23.19], [1.31, 9.2, 23.19], [3.87, 6.91, 25.69], [1.24, 10.16, 25.69], [1.34, 7.46, 26.08], [3.77, 10.71, 26.07], [5.29, 7.65, 11.48]]}, "notes_on_the_results": {"doubts": ["For S in place of Ni, with one Ni vacancy, at the boundary: its route along [100] passes a form with an atom on another element's site, and such routes weren't sought systematically."]}, "run_times": ["search for forms and paths on the learned potential PET-MAD (159 atoms): 6,094 s on 16 vCPUs (Intel Xeon).", "r²SCAN relaxations of forms, paths and saddles in the DFT code, 55 runs (95 to 159 atoms): 157 to 3,863 s each on 8 vCPUs (AMD EPYC, Intel Xeon).", "search for forms and paths on the learned potential PET-MAD, 11 runs (95 to 159 atoms): 3 to 2,834 s each on 8 vCPUs (AMD EPYC, Intel Xeon).", "r²SCAN single point, with a search for lower electronic states, in the DFT code, 9 runs (159 atoms): 43 to 52 s each on one H100.", "PBEsol stresses of the perfect crystal, for its lattice, in the DFT code (8 atoms): 54 s on 16 vCPUs (AMD EPYC).", "PBEsol single point, with a search for lower electronic states, in the DFT code, 5 runs (159 atoms): 20 to 24 s each on one H100.", "RPBE stresses of the perfect crystal, for its lattice, in the DFT code (8 atoms): 49 s on 16 vCPUs (AMD EPYC).", "RPBE single point, with a search for lower electronic states, in the DFT code, 6 runs (159 to 160 atoms): 20 to 29 s each on one H100.", "r²SCAN single point, with a search for lower electronic states, in the DFT code (160 atoms): 42 s on one H200.", "PBEsol single point, with a search for lower electronic states, in the DFT code (160 atoms): 29 s on one H200.", "r²SCAN single point, with a search for lower electronic states, in the DFT code, 7 runs (95 to 96 atoms): 362 to 1,147 s each on 8 vCPUs (AMD EPYC, AMD EPYC 9755, Intel Xeon).", "PBEsol single point, with a search for lower electronic states, in the DFT code, 3 runs (95 to 96 atoms): 172 to 273 s each on 8 vCPUs (AMD EPYC).", "RPBE single point, with a search for lower electronic states, in the DFT code, 3 runs (95 to 96 atoms): 156 to 168 s each on 8 vCPUs (AMD EPYC)."]}